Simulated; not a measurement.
{"reaction": "Ru(CH2CHCHCH2)(PhEt) + NH2 → Ru(cyclo[C(CHCH3)CHCHCHCHCH])(CH2CHCHCH2) + NH3", "what": "Abstraction in the gas: NH2 takes H from C.", "abbreviations": {"PhEt": "ethylbenzene, C8H10", "CH2CHCHCH2": "butadiene"}, "about": "One reaction of two uncharged molecules in the gas. The first is a precursor for atomic layer or chemical vapour deposition, a fragment of one or the product of its earlier exchanges, and the other a co-reactant, etchant, by-product or radical that it may meet. Such reactions run where doses overlap, and are only analogues of those on a surface. The reaction was listed by rule, so the same pair may react faster in another way, and its molecules may never have been made. Each is taken as a monomer, though some, such as BH3 and many of Al's, dimerise. Formulas show which atoms are joined, and no multiple bonds.", "method": {"program": "PySCF 2.15.1, in Gaussian basis sets with density fitting. Elements beyond Kr have scalar-relativistic core potentials, and lighter ones no relativity.", "search": "The learned potential OrbMol-v2 searched each molecule's shapes, conformers and spins. It sought the path from random guesses with the bonds half made, and by drawing the free molecules together, and followed each saddle down on both sides. Isomers of one complex are taken to interconvert freely.", "structures": "The lowest few forms of each molecule and the lowest path's saddles were relaxed in ωB97X-D3(BJ), in def2-TZVP with def2-SVP on C and H. So were that path's intermediates, and the reactants' complex and the deepest one where the potential binds them by over 34 kJ/mol, in one whole spin. That functional also gave the harmonic vibrations (by finite differences), the dipoles, the Mayer bond orders and the Hirshfeld charges, whose free atoms are spherical, spin-restricted Hartree–Fock ones.", "energies": "Single points on those structures in def2-TZVPD, with no counterpoise correction. ωB97M-V is the main method, and each molecule has the spin that is lowest in it. Open shells are unrestricted, and so is a singlet saddle, pair's complex or molecule with a partly filled d shell, where ωB97X-D3(BJ) finds that lower. Those states were tested for stability only in that functional, from which the others start. The d⁰ molecules of Cr, Ru and Os were tested too, unless a doubt says otherwise, but are taken as open shells only where all four functionals prefer that by 8 kJ/mol or more, since exact exchange favours it. Other singlet molecules are restricted and untested. r²SCAN has no exact exchange, and usually puts barriers too low. Spin–orbit coupling is left out, but for the levels of free O, OH and halogen atoms, which are from separate first-order PBE0 runs in our DFT code.", "thermal_terms": "Ideal gases at 1 bar, of rigid rotors with unscaled harmonic vibrations, each in one conformer. The entropy of modes under about 100 cm⁻¹ is damped by Grimme's formula. All the methods share these terms.", "rates": "Transition-state theory from the free reactants over each saddle, with Eckart's tunnelling. That is in series with their meeting, as hard spheres 5 Å across, and with the products' parting, by detailed balance with such a meeting (or for a single product, with its falling apart at kT/h). They're forward rates, in the limit of high pressure, with any complex in a steady state. An error of 10 kJ/mol changes one eightfold at 300 °C. The shared entropies' error can be tenfold too, and isn't in the spread."}, "known_errors": ["Against measurements on small molecules, ωB97M-V missed three of our five marks. Its reaction enthalpies are off by 7 kJ/mol on average (8%) in 27 cases with no transition metal, which passed, and by 20 (24%) in 14 with one, which missed. Its 16 rates of abstraction are off threefold on average, which passed. Its 12 other rates are off twentyfold, and their changes between like cases by 106%, which missed. The worst are its only two of transition metals: Ti(NMe2)4 with NH3 is ten million times too slow, for no known reason, and Fe(CO)4 with H2, which changes spin, 20,000 times too fast. Its 20 activation energies are off by 7 kJ/mol (42%), which missed. In that order CCSD(T), which lacks that Ti case, is off by 6%, 16%, elevenfold, eightfold and 21%. Four more cases have no calculated rate. Nearly all the rates are of silanes and germanes, and none is of Mo, W, Ru, Rh or Ir, nor of an exchange between centres, a silylation, an addition to an oxo or a transfer of O.", "In 47 random cases with a rate, most of them small, a separate search from other random starts gave one over ten times higher in 1 (2%), by 300,000 times, and over ten times lower in 2.", "DFT refines only the potential's lowest saddle for a stage, unless that fails. "], "molecules": {"Ru(CH2CHCHCH2)(PhEt)": {"spin": "singlet", "reacting_bonds": ["C–H 1.10 Å, order 0.94"], "charges_e": ["Ru +0.32", "C -0.07"], "dipole_D": 2.41, "symmetry_number": 1}, "NH2": {"spin": "doublet", "dipole_D": 1.95, "symmetry_number": 2}, "Ru(cyclo[C(CHCH3)CHCHCHCHCH])(CH2CHCHCH2)": {"spin": "doublet", "charges_e": ["Ru +0.33"], "dipole_D": 1.99, "symmetry_number": 1}, "NH3": {"spin": "singlet", "reacting_bonds": ["N–H 1.01 Å, order 1.00"], "charges_e": ["N -0.33"], "dipole_D": 1.7, "symmetry_number": 3}}, "reaction_enthalpy_at_298_K_kJ_mol": {"ωB97M-V": -69.7, "PW6B95-D3(BJ)": -80.5, "PBE0-D3(BJ)": -77.0, "r²SCAN-D4": -80.7, "range": "11.0 kJ/mol, 14% of their mean size", "signs": "agree"}, "of_which_zero_point_kJ_mol": 3.0, "reaction_entropy_at_298_K_J_mol_K": 3.9, "ωB97M-V_reaction_free_energy_at_1_bar_kJ_mol": {"100 °C": -71.3, "200 °C": -72.0, "300 °C": -72.8, "400 °C": -73.7}, "paths": [{"whole_spin": "doublet", "tries": 224, "path": "The lowest found. A lower one may exist.", "stages": [{"saddle_between": "the reactants' complex and the products' complex, by descents on the potential, whose saddle is like this one", "imaginary_mode_cm-1": "1817i", "enthalpy_over_the_free_reactants_at_298_K_kJ_mol": {"ωB97M-V": 17.9, "PW6B95-D3(BJ)": 8.3, "PBE0-D3(BJ)": 2.7, "r²SCAN-D4": -4.2, "range": "22.1 kJ/mol, 267% of their mean size", "signs": "differ"}, "of_which_zero_point_kJ_mol": -2.2, "entropy_at_298_K_J_mol_K": -148.6, "parting": ["C–H 1.28 Å, order 0.56"], "forming": ["N–H 1.31 Å, order 0.51"], "charge_on_the_first_reactants_atoms_e": 0.08, "spin_on_them": 0.45, "structure_Å": "Ru 0.00 0.00 0.00; C 1.90 0.98 0.00; H 2.77 0.44 0.39; H 2.11 1.51 -0.94; C 1.02 1.57 0.97; H 1.22 1.55 2.05; C -0.23 2.05 0.47; H -1.00 2.39 1.16; C -0.45 1.88 -0.94; H -1.46 2.05 -1.31; H 0.33 2.20 -1.65; C 1.23 -3.63 -2.67; H 2.04 -3.81 -3.39; H 0.29 -3.54 -3.23; H 1.14 -4.53 -2.02; C 1.50 -2.39 -1.84; H 1.55 -1.44 -2.70; H 2.48 -2.40 -1.36; C 0.42 -1.99 -0.89; C -0.83 -1.53 -1.36; H -1.00 -1.44 -2.44; C -1.84 -1.09 -0.45; H -2.77 -0.67 -0.84; C -1.63 -1.17 0.95; H -2.40 -0.82 1.64; C -0.38 -1.63 1.45; H -0.18 -1.65 2.52; C 0.64 -2.01 0.53; H 1.62 -2.30 0.91; N 1.50 -0.36 -3.44; H 1.08 0.23 -2.72; H 2.49 -0.11 -3.44"}], "lowest_complexes_found": [{"what": "the reactants' complex", "enthalpy_over_the_free_reactants_at_298_K_kJ_mol": {"ωB97M-V": -19.6, "PW6B95-D3(BJ)": -18.6, "PBE0-D3(BJ)": -18.7, "r²SCAN-D4": -16.9, "range": "2.7 kJ/mol, 15% of their mean size", "signs": "agree"}, "entropy_at_298_K_J_mol_K": -120.8, "parting": ["C–H 1.10 Å, order 0.94"], "forming": ["N–H 2.71 Å, order 0.00"], "charge_on_the_first_reactants_atoms_e": 0.04, "spin_on_them": 0.01}]}], "rates": {"°C": [100, 200, 300, 400], "log10_rate_constant_cm3_per_molecule_and_s": {"ωB97M-V": [-15.9, -15.5, -15.1, -14.8], "PW6B95-D3(BJ)": [-14.8, -14.5, -14.3, -14.1], "PBE0-D3(BJ)": [-14.2, -14.0, -13.9, -13.8], "r²SCAN-D4": [-13.6, -13.5, -13.5, -13.4], "range": [2.3, 2.0, 1.6, 1.4]}, "ωB97M-V_log10_chance_per_collision": [-6.6, -6.3, -6.0, -5.7], "ωB97M-V_limited_at_300_°C_by": "a saddle", "ωB97M-V_tunnelling_factor_at_the_highest_saddle": [6.4, 3.3, 2.3, 1.8]}, "run_times": ["search over shapes, conformers and spins, with the learned potential OrbMol-v2, 2 runs (28 to 29 atoms): 125 to 184 s each on 16 vCPUs (AMD EPYC, Intel Xeon).", "ωB97X-D3(BJ) relaxations and vibrations, and single points in four functionals, in PySCF, 2 runs (28 to 29 atoms): 4,377 to 9,138 s each on 8 vCPUs (AMD EPYC).", "search over shapes, conformers and spins, with the learned potential OrbMol-v2, 2 runs (3 to 4 atoms): 9 to 12 s each on 4 vCPUs (AMD EPYC).", "ωB97X-D3(BJ) relaxations and vibrations, and single points in four functionals, in PySCF, 2 runs (3 to 4 atoms): 12 to 16 s each on 4 vCPUs (AMD EPYC).", "search for a reaction's path, with the learned potential OrbMol-v2, 2 runs (32 atoms): 1,653 to 1,892 s each on 16 vCPUs (AMD EPYC).", "ωB97X-D3(BJ) saddle search and vibrations, and single points in four functionals, in PySCF (32 atoms): 5,659 s on 16 vCPUs (AMD EPYC).", "ωB97X-D3(BJ) relaxation of a complex, its vibrations, and single points in four functionals, in PySCF (32 atoms): 6,932 s on 16 vCPUs (AMD EPYC)."]}